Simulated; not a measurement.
{"formula": "Ba8Ga10O5(BO3)12", "space_group": "P-1", "property": "orbital make-up of the electronic states", "method": {"name": "r²SCAN, with Löwdin's projections of the states", "program": "our DFT code", "known_error": "In our tests on 61 crystals, our DFT code and VASP agreed within 0.05 eV on a centre and 1 point on a share nine times in ten, but another choice of orbitals often changes a share by 10 to 60% of itself, and typically moves a centre by 0.1 eV, or by 0.3 for an early metal's d and 0.7 for a metal's p."}, "notes": ["Our DFT code projects the states on free atoms' orbitals, made orthogonal by Löwdin's method, and our own script averages over energy, so counts and shares are approximate.", "A shell's centre is the mean energy of the middle 80% of its filled states, over all its element's atoms, and its marks are the means around their 10% and 90% points. Its count includes its share of the bonds, so a formally empty shell has one too.", "What a shell has below the lowest energy that is counted, as in the 2s bands of N, O and F, is left out, so its count can be short.", "Energies are from the valence-band top, and states are counted down to −12 eV, or −17 for Ba 5p and Ga 4s. A shell may have gaps between its marks, so its centre is a mean and needn't be a level. Weight in a distant band can pull a mark far out, and the centre too.", "The shares of the highest filled and the lowest empty state are means over any states that are degenerate with them. Those within 0.3 eV can differ, since a flatter band nearby can outweigh that state.", "The empty d shell of Ba is projected on for the shares, and not for the counts.", "The d shell of Ba is wide enough to take in part of the neighbours' states, so its weight in the filled states can be too high.", "These states are calculated without spin–orbit coupling, which would split Ba 5p.", "The remaining notes are on the crystal's structure and ground state.", "The gap in r²SCAN is typically 20 to 30% too narrow, by our tests."], "caution": "Some of these results are doubtful; see the notes after them.", "values": {"filled_shells": {"Ba 5p": {"electrons_per_atom": 5.9, "centre_eV": -10.22, "lower_mark_eV": -10.6, "upper_mark_eV": -8.9}, "Ga 4s": {"electrons_per_atom": 0.5, "centre_eV": -6.34, "lower_mark_eV": -7.5, "upper_mark_eV": -3.0}, "Ga 4p": {"electrons_per_atom": 0.8, "centre_eV": -3.97, "lower_mark_eV": -6.6, "upper_mark_eV": -1.6}, "B 2p": {"electrons_per_atom": 1.0, "centre_eV": -4.24, "lower_mark_eV": -6.1, "upper_mark_eV": -2.6}, "O 2p": {"electrons_per_atom": 5.0, "centre_eV": -2.56, "lower_mark_eV": -6.0, "upper_mark_eV": -0.6}}, "shares_within_0.3_eV_of_the_valence_band_top_percent": {"O 2p": 94, "Ba 5d": 3, "the rest": 3}, "shares_within_0.3_eV_of_the_conduction_band_bottom_percent": {"Ga 4s": 20, "O 2p": 8, "Ga 4p": 4, "Ba 5d": 2, "B 2p": 1, "the rest": 64}, "shares_of_the_highest_filled_state_percent": {"O 2p": 95, "Ba 5d": 1, "the rest": 3}, "shares_of_the_lowest_empty_state_percent": {"Ga 4s": 19, "O 2p": 7, "Ga 4p": 3, "Ba 5d": 2, "B 2p": 1, "the rest": 69}}, "structure": {"cell": {"a": 9.346, "b": 9.89, "c": 11.21, "alpha": 76.39, "beta": 73.41, "gamma": 77.91}, "sites": [["Ba", "2i", 0.2746, 0.4569, 0.8537], ["Ba", "2i", 0.2942, 0.0748, 0.4475], ["Ba", "2i", 0.2963, 0.557, 0.4406], ["Ba", "2i", 0.301, 0.9243, 0.8475], ["Ga", "2i", 0.0494, 0.1652, 0.0102], ["Ga", "2i", 0.0791, 0.2884, 0.7049], ["Ga", "2i", 0.0828, 0.7845, 0.6982], ["Ga", "2i", 0.373, 0.8658, 0.2046], ["Ga", "2i", 0.3955, 0.3678, 0.1858], ["B", "2i", 0.0627, 0.9284, 0.3346], ["B", "2i", 0.0673, 0.4298, 0.3396], ["B", "2i", 0.3198, 0.1519, 0.0939], ["B", "2i", 0.3835, 0.6593, 0.0615], ["B", "2i", 0.4004, 0.2142, 0.6541], ["B", "2i", 0.4023, 0.7167, 0.6439], ["O", "1a", 0, 0, 0], ["O", "2i", 0.0458, 0.5656, 0.3617], ["O", "2i", 0.0517, 0.0643, 0.3509], ["O", "2i", 0.0609, 0.6211, 0.6593], ["O", "2i", 0.0631, 0.1179, 0.672], ["O", "2i", 0.0681, 0.2977, 0.8661], ["O", "2i", 0.0856, 0.7533, 0.8641], ["O", "2i", 0.199, 0.8418, 0.3327], ["O", "2i", 0.2075, 0.3523, 0.3274], ["O", "2i", 0.2472, 0.1057, 0.0247], ["O", "2i", 0.2791, 0.312, 0.6223], ["O", "2i", 0.2799, 0.8196, 0.6206], ["O", "2i", 0.3169, 0.2931, 0.0843], ["O", "2i", 0.3685, 0.8001, 0.0683], ["O", "2i", 0.3824, 0.5609, 0.1714], ["O", "2i", 0.3978, 0.0529, 0.173], ["O", "2i", 0.3993, 0.6303, 0.9448], ["O", "2i", 0.4186, 0.5854, 0.6234], ["O", "2i", 0.4367, 0.0868, 0.6222], ["O", "2i", 0.4774, 0.2544, 0.7272], ["O", "2i", 0.4995, 0.2446, 0.3017]], "relaxed_in": "r²SCAN", "starting_structure": "a guess, made by putting other elements into another crystal's structure, and relaxing or resizing it with learned potentials"}, "ground_state": {"method": "r²SCAN", "program": "our DFT code", "energy_above_hull_meV_per_atom": 0, "magnetic_order": "none"}, "notes_on_the_results": {"notes": ["The highest energy at which Ba 5p holds most of the states is −9.90 eV, and the next band begins 2.25 eV above that.", "The rest of the states lies in shells that aren't named, such as most elements' outer s, or in no orbital, as between the atoms. At the conduction-band bottom it is so large that the named shells are a poor description. Most metals' empty p shells aren't projected on, so their neighbours' counts and shares take in part of that weight."]}, "run_times": {"this_property": ["Our DFT code, r²SCAN single point with density of states, 2 runs (71 atoms, 3×3×3 k-mesh, 252-point k-mesh for the density of states): 11 to 12 min each on 16 vCPUs (Intel Xeon).", "Of these, the runs added for the analysis of the shells (methods run: r²SCAN) used 2.8 vCPU-hours.", "Of these, the runs added for the analysis of the band edges (methods run: r²SCAN) used 3.1 vCPU-hours.", "A calculation may also rest on runs that weren't added for it."]}}